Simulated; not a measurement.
{"series": "Paramagnetic pairs with Zn on a site of Al in α-Al₂O₃, at the charge -1", "what_changes": "its partner (a small v is a vacancy)", "about": "These values are gathered from the members' own records, and the series may have further members that aren't given here. A pair of members is compared in the methods that have both. The methods disagree on it if two put it in opposite orders, each by more than any stated margin, and it's otherwise too close to tell if one is within that margin. Signs are counted likewise. A percentage is null where the mean size is within the margin. Agreement between methods doesn't show that they're right.", "quantities": [{"quantity": "the principal hyperfine coupling of ²⁷Al, for the shell and along the axis where it's largest in HSE06, in MHz", "methods_and_checks": ["These are calculated by DFT in VASP, in HSE06, a dielectric-dependent PBE0, r²SCAN and PBEsol, all at HSE06's static structure, with no spin–orbit coupling. Even in the hybrids, a small isotropic part can be off by tens of per cent or more for that reason, as each record's tests on radicals show. Each cell has one k-point. For the same spin density a coupling goes as 1/S. Against measured couplings, HSE06's median error in size was 7% for nuclei other than transition-metal guests' own, which passed our check, and 39% for those, which missed it: d³ and d⁵ ions were too small, and the d⁷ and d⁸ ions of Co, Ni and Cu too large."], "members": [{"member": "C_Al, S = 1/2", "HSE06": 26.6, "DD-PBE0": 25.0, "r²SCAN": 28.1, "PBEsol": 34.5}, {"member": "C_O, S = 1", "HSE06": 49.9, "DD-PBE0": 50.1, "r²SCAN": 47.2, "PBEsol": 51.3}, {"member": "Ca_Al, S = 1/2", "HSE06": -17.1, "DD-PBE0": -18.3, "r²SCAN": -14.8, "PBEsol": -13.9}, {"member": "F_O, S = 1/2", "note": "never the lowest charge", "HSE06": 434.0, "DD-PBE0": 435.0, "r²SCAN": 423.0, "PBEsol": 397.0}, {"member": "Ge_Al, S = 1/2", "note": "never the lowest charge", "HSE06": 8.32, "DD-PBE0": 7.6, "r²SCAN": 8.33, "PBEsol": 11.4}, {"member": "H_i, S = 1/2", "note": "never the lowest charge", "HSE06": -28.3, "DD-PBE0": -29.4, "r²SCAN": -28.1, "PBEsol": -17.8}, {"member": "Hf_Al, S = 1/2", "HSE06": 36.1, "DD-PBE0": 33.0, "r²SCAN": 41.4, "PBEsol": 64.2}, {"member": "Mg_Al, S = 1/2", "HSE06": -16.3, "DD-PBE0": -17.9, "r²SCAN": -13.7, "PBEsol": -11.4}, {"member": "N_O, S = 1/2", "HSE06": -33.5, "DD-PBE0": -34.7, "r²SCAN": -33.9, "PBEsol": -29.6}, {"member": "Si_Al, S = 1/2", "note": "never the lowest charge", "HSE06": 20.4, "DD-PBE0": 18.5, "r²SCAN": 21.9, "PBEsol": 30.4}, {"member": "Zn_Al, S = 1/2", "HSE06": -13.8, "DD-PBE0": -15.8, "r²SCAN": -11.0, "PBEsol": -8.98}, {"member": "Zr_Al, S = 1/2", "note": "a small coupling of Zr is rough; the PAW file's error in its metal's a is large", "HSE06": 27.7, "DD-PBE0": 25.8, "r²SCAN": 31.0, "PBEsol": 40.5}, {"member": "v_Al, S = 3/2", "note": "another state is close", "HSE06": -8.73, "DD-PBE0": -8.99, "r²SCAN": -7.56, "PBEsol": -6.51}], "agreement": {"margin": 1.0, "all methods": {"on_each_member's_sign": {"agree": 13, "disagree": 0}, "on_each_pair's_order": {"agree": 75, "disagree": 1, "too_close_to_tell": 2}}, "DD-PBE0 against HSE06": {"on_each_member's_sign": {"agree": 13, "disagree": 0}, "on_each_pair's_order": {"agree": 76, "disagree": 0, "too_close_to_tell": 2}, "mean_difference": -1.18, "mean_absolute_difference_as_percent_of_the_mean_size": 2.5, "mean_absolute_difference_in_changes_between_members_as_percent_of_their_mean_size": 1.3}, "r²SCAN against HSE06": {"on_each_member's_sign": {"agree": 13, "disagree": 0}, "on_each_pair's_order": {"agree": 77, "disagree": 0, "too_close_to_tell": 1}, "mean_difference": 0.506, "mean_absolute_difference_as_percent_of_the_mean_size": 4.8, "mean_absolute_difference_in_changes_between_members_as_percent_of_their_mean_size": 4.2}, "PBEsol against HSE06": {"on_each_member's_sign": {"agree": 13, "disagree": 0}, "on_each_pair's_order": {"agree": 76, "disagree": 1, "too_close_to_tell": 1}, "mean_difference": 4.29, "mean_absolute_difference_as_percent_of_the_mean_size": 18.0, "mean_absolute_difference_in_changes_between_members_as_percent_of_their_mean_size": 14.0}}}, {"quantity": "the principal hyperfine coupling of ¹⁷O, for the shell and along the axis where it's largest in HSE06, in MHz", "methods_and_checks": ["These are calculated by DFT in VASP, in HSE06, a dielectric-dependent PBE0, r²SCAN and PBEsol, all at HSE06's static structure, with no spin–orbit coupling. Even in the hybrids, a small isotropic part can be off by tens of per cent or more for that reason, as each record's tests on radicals show. Each cell has one k-point. For the same spin density a coupling goes as 1/S. Against measured couplings, HSE06's median error in size was 7% for nuclei other than transition-metal guests' own, which passed our check, and 39% for those, which missed it: d³ and d⁵ ions were too small, and the d⁷ and d⁸ ions of Co, Ni and Cu too large."], "members": [{"member": "C_Al, S = 1/2", "HSE06": -45.2, "DD-PBE0": -46.0, "r²SCAN": -52.5, "PBEsol": -40.3}, {"member": "C_O, S = 1", "HSE06": -32.7, "DD-PBE0": -32.8, "r²SCAN": -34.9, "PBEsol": -32.1}, {"member": "Ca_Al, S = 1/2", "HSE06": -227.0, "DD-PBE0": -239.0, "r²SCAN": -231.0, "PBEsol": -171.0}, {"member": "F_O, S = 1/2", "note": "never the lowest charge", "HSE06": -126.0, "DD-PBE0": -128.0, "r²SCAN": -127.0, "PBEsol": -117.0}, {"member": "Ge_Al, S = 1/2", "note": "never the lowest charge", "HSE06": -169.0, "DD-PBE0": -174.0, "r²SCAN": -174.0, "PBEsol": -153.0}, {"member": "H_i, S = 1/2", "note": "never the lowest charge", "HSE06": -62.2, "DD-PBE0": -63.1, "r²SCAN": -64.6, "PBEsol": -61.7}, {"member": "Hf_Al, S = 1/2", "HSE06": -18.9, "DD-PBE0": -17.8, "r²SCAN": -26.9, "PBEsol": -36.5}, {"member": "Mg_Al, S = 1/2", "HSE06": -215.0, "DD-PBE0": -242.0, "r²SCAN": -197.0, "PBEsol": -136.0}, {"member": "N_O, S = 1/2", "HSE06": -23.1, "DD-PBE0": -22.9, "r²SCAN": -26.5, "PBEsol": -24.6}, {"member": "Si_Al, S = 1/2", "note": "never the lowest charge", "HSE06": -138.0, "DD-PBE0": -140.0, "r²SCAN": -145.0, "PBEsol": -129.0}, {"member": "Zn_Al, S = 1/2", "HSE06": -191.0, "DD-PBE0": -219.0, "r²SCAN": -169.0, "PBEsol": -117.0}, {"member": "Zr_Al, S = 1/2", "note": "a small coupling of Zr is rough; the PAW file's error in its metal's a is large", "HSE06": -14.7, "DD-PBE0": -14.2, "r²SCAN": -20.2, "PBEsol": -19.0}, {"member": "v_Al, S = 3/2", "note": "another state is close", "HSE06": -97.7, "DD-PBE0": -103.0, "r²SCAN": -103.0, "PBEsol": -68.0}], "agreement": {"margin": 1.0, "all methods": {"on_each_member's_sign": {"agree": 13, "disagree": 0}, "on_each_pair's_order": {"agree": 71, "disagree": 6, "too_close_to_tell": 1}}, "DD-PBE0 against HSE06": {"on_each_member's_sign": {"agree": 13, "disagree": 0}, "on_each_pair's_order": {"agree": 77, "disagree": 1}, "mean_difference": -6.25, "mean_absolute_difference_as_percent_of_the_mean_size": 6.2, "mean_absolute_difference_in_changes_between_members_as_percent_of_their_mean_size": 10.8}, "r²SCAN against HSE06": {"on_each_member's_sign": {"agree": 13, "disagree": 0}, "on_each_pair's_order": {"agree": 76, "disagree": 1, "too_close_to_tell": 1}, "mean_difference": -0.854, "mean_absolute_difference_as_percent_of_the_mean_size": 6.7, "mean_absolute_difference_in_changes_between_members_as_percent_of_their_mean_size": 9.7}, "PBEsol against HSE06": {"on_each_member's_sign": {"agree": 13, "disagree": 0}, "on_each_pair's_order": {"agree": 72, "disagree": 5, "too_close_to_tell": 1}, "mean_difference": 19.6, "mean_absolute_difference_as_percent_of_the_mean_size": 22.2, "mean_absolute_difference_in_changes_between_members_as_percent_of_their_mean_size": 36.9}}}]}